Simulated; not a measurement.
{"formula": "Ta2CrRu5B2", "space_group": "P4/mbm", "property": "magnetic ground state among collinear orders", "method": {"name": "r²SCAN", "program": "dft", "known_error": "On metals of V to Ni other than oxides and halides in our tests, it told rightly whether a magnet has a net moment or is an antiferromagnet in 82 of 96, made strong magnets' net moments 14% too large on average, and gave moments to 13 of 22 that have no magnetic order. Its competing phases and elements may have used any of our builds. Put on one zero, their energies agreed within 0.13 meV per atom in nine of ten, but about one magnetic run in fifty ended in another state."}, "notes": ["The moments are spins alone, and a site's is that within a sphere whose radius is about 0.4 of its atom's shortest bond.", "A label such as Ru1 counts that element's sites, in the structure's order.", "The values with spin–orbit coupling rest on a further run, with no atom moved and the spins started along c. All the others leave it out.", "The polarisation is averaged over about 0.1 eV.", "Moments that are too large can reverse the polarisation's sign, as they do in iron.", "In our tests r²SCAN made most magnetic metals' net moments too large, a few by over half. A weak moment can be several times too large, and even a large one may not be real."], "caution": "Some of these results are doubtful; see the notes after them.", "structure": {"cell": {"a": 9.248, "c": 2.968}, "sites": [["Ta", "4g", 0.1773, 0.6773, 0], ["Cr", "2a", 0, 0, 0], ["Ru", "2c", 0, 0.5, 0.5], ["Ru", "8j", 0.0709, 0.2149, 0.5], ["B", "4g", 0.3762, 0.8762, 0]], "relaxed_in": "r²SCAN", "starting_structure": "a guess, made by putting other elements into another crystal's structure, and relaxing or resizing it with learned potentials"}, "values": {"magnetic_order": "ferromagnetic", "kind_of_order_is_decided_in_this_method": true, "net_moment_μB_per_formula_unit": 1.73, "magnetisation_T": 0.16, "site_moments_μB": {"Ta": -0.03, "Cr": 2.13, "Ru1": -0.04, "Ru2": -0.06}, "spin_polarisation_at_fermi_level_percent": 38, "with_spin_orbit": {"sizes_of_spin_moments_μB": {"Cr": 2.11}, "net_spin_moment_μB_per_formula_unit": 1.66}, "without_it_on_the_same_k_points": {"sizes_of_spin_moments_μB": {"Cr": 2.11}, "net_spin_moment_μB_per_formula_unit": 1.66}, "list_of_orders": [{"order": "parallel spins", "energy_meV_per_magnetic_atom": 0}, {"order": "spins opposed in none of the Cr–Cr pairs at 2.97 Å and half at 6.54 Å", "energy_meV_per_magnetic_atom": 4.1}, {"order": "spins opposed in none of the Cr–Cr pairs at 2.97 Å and all at 6.54 Å", "energy_meV_per_magnetic_atom": 7.9}, {"order": "spins opposed in half of the Cr–Cr pairs at 2.97 Å and none at 6.54 Å", "energy_meV_per_magnetic_atom": 47}, {"order": "spins opposed in all of the Cr–Cr pairs at 2.97 Å and none at 6.54 Å", "energy_meV_per_magnetic_atom": 50}]}, "ground_state": {"method": "r²SCAN", "program": "dft", "energy_above_hull_meV_per_atom": 0}, "notes_on_the_results": {"notes": ["By their coarse meshes of k-points, the list's energies can be several meV off.", "This is the lowest state found from eight collinear starts. The list's distances and energies, per Cr, are from rougher runs with fewer k-points, on the structure relaxed from parallel spins. With the two compared states relaxed and with the full k-points, the best other state lies 7.1 meV per Cr higher. The list leaves out further states, from +53 up."]}}